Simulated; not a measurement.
{"material": "R3m MoS₂(0001) on P-4m2 Ga₂AsP(112) [zincblende (110)]", "family": "junctions of semiconductors and insulators", "design": {"substrate": "Ga2AsP", "film": "MoS2 R3m", "fit": 1}, "method": "One abrupt interface between two stoichiometric slabs in vacuum, at 0 K, with the film strained to the substrate. Indices are on the axes of each space group's standard setting. Each crystal was relaxed beforehand in r²SCAN+rVV10 in VASP. The learned potential PET-MAD ranked its faces and endings, and with D3 chose the arrangement, and but for magnetic metals and some other magnets set the film's thinning and inner displacements and each slab's far face, which DFT holds as they are. r²SCAN+rVV10 in our DFT code (PAW, 480 eV, dipole correction) relaxed up to 6 Å on each side of the interface, and the same atoms of each slab alone, for up to three pairs of endings. The values are those of the pair with the highest work of separation less the cost of its two cuts, which is the potential's less what the bare slabs gain in DFT. Band edges are those of the unstrained bulk crystals in HSE06, plus any spin–orbit shift from r²SCAN in VASP, lined up by the atoms' potentials in each slab's middle, and followed to the interface along any field there.", "check_against_measurements": {"summary": "The valence offsets were compared with published measurements on 103 pairs, whatever face was measured, and the conduction offsets on 40, many of them derived from measured gaps. They were 0.91 and 0.93 eV off (root mean square). Half of the valence offsets were within 0.38 eV, but 19 missed by over 1 eV, and the worst by 3.9 eV. Sorted afterwards, those with a face that is said to be made neutral by a partly filled plane, or with a warning of a field, did no better than predicting no change, and those with a gap of over 6 eV were about 1.2 eV off. The work and the dipole are unchecked. About a fifth of the library was added after this comparison: most of its magnets, ordered alloys and semimetals, every crystal of over 24 atoms, and those with Pr, Nd or a noble gas.", "properties": {"valence offset": {"bar": "missed, with a mean error in a change of 0.92 eV, against a bar of 0.35 and 1.76 for predicting no change", "least_change_taken_as_resolved": "0.95 eV"}, "conduction offset": {"bar": "missed, with a mean error in a change of 0.70 eV, against a bar of 0.35 and 1.42 for predicting no change", "least_change_taken_as_resolved": "0.95 eV"}}}, "known_limit": "Our DFT code often warns that a k-mesh, which is shifted off Γ, lacks the crystal's symmetry. For 107 bulk crystals with that warning, the HSE06 gaps were within 0.1 eV of VASP's. Its effect on the slabs is untested.", "warnings": ["Ga₂AsP is a small ordered cell, which stands for a crystal whose mixed atoms are usually disordered. Its gap and band edges may differ from a random one's by a few tenths of an eV.", "Nothing tests how far the two crystals would react in time, or whether this interface could be grown. Other faces, endings or oxygen contents can give very different values."], "substrate": {"formula": "Ga2AsP", "space_group": "P-4m2", "lattice_lengths_A": [3.912, 3.912, 5.561], "face": "(112)", "cells_in_the_ending": 1, "outer_planes_before_relaxing": "Ga₂AsP, Ga₂AsP at 2.0 Å", "on_the_relaxed_bare_face": "each element's outermost atom lies at a depth of 0.0 Å for As, 0.1 Å for P and 0.7 Å for Ga", "hse06_gap_eV": 1.76, "r2scan_rvv10_gap_without_spin_orbit_coupling_eV": 1.45, "spin_orbit_coupling_included": true, "bare_ionisation_energy_eV": 5.39, "bare_electron_affinity_eV": 3.63}, "film": {"formula": "MoS2", "space_group": "R3m", "lattice_lengths_A": [3.178, 3.178, 18.608], "face": "(0001)", "cells_in_the_ending": 1, "outer_planes_before_relaxing": "S, Mo at 1.6 Å", "on_the_relaxed_bare_face": "each element's outermost atom lies at a depth of 0.0 Å for S and 1.6 Å for Mo", "note": "The lattice lengths are the unstrained crystal's, and the bare levels the strained film's.", "hse06_gap_eV": 1.41, "r2scan_rvv10_gap_without_spin_orbit_coupling_eV": 1.02, "spin_orbit_coupling_included": true, "bare_ionisation_energy_eV": 5.72, "bare_electron_affinity_eV": 4.31}, "fit": "10 cells of MoS₂(0001) on 2 of Ga₂AsP(112), with [10-10] along [1-10], in 86.8 Å² and 216 atoms; the film is strained by +0.5% and −1.2% in the plane and +0.6% along its normal", "values": {"valence_offset_eV": -0.22, "conduction_offset_eV": -0.56, "work_of_separation_J_per_m2": 0.26, "shortest_distance_across_A": 3.44, "interface_dipole_eV": 0.11, "alignment": "staggered (type II), with the lower conduction edge in MoS₂ and the higher valence edge in Ga₂AsP"}, "standard_errors": {}, "definitions": {"valence_offset_eV": "The film's valence edge less the substrate's.", "conduction_offset_eV": "The film's conduction edge less the substrate's.", "work_of_separation_J_per_m2": "The energy to part the interface into two relaxed slabs, with the film still strained.", "shortest_distance_across_A": "The shortest distance between an atom of the substrate and one of the film.", "interface_dipole_eV": "How far joining raises the film's levels against the substrate's, from where a common vacuum level puts them."}, "search": ["the learned potential PET-MAD, with D3's dispersion, relaxed 32 placings, and has a work of separation of 0.27 J/m² for this one", "Ga₂AsP ends, before relaxing and in one cell of its face, in Ga₂AsP, Ga₂AsP at 2.0 Å", "MoS₂ ends, before relaxing and in one cell of its face, in S, Mo at 1.6 Å", "Ga₂AsP's indices are on its ordered cell's axes, and its (112) is the (110) face of its parent zincblende"], "other_endings": [], "bonding": "shortest distance across 3.44 Å (S–As, the film's atom first); contacts within 1.17 times their covalent radii and 0.7 Å of both atoms' shortest: none", "structure": {"cell_A": [[5.533, 0.0, 0.0], [0.0, 15.689, 0.0], [0.0, 0.0, 60.48]], "symbols": "Ga As P Ga Ga As P Ga Ga As P Ga Ga As P Ga Ga As P Ga Ga As P Ga Ga As P Ga Ga As P Ga Ga As P Ga Ga As P Ga Ga As P Ga Ga As P Ga Ga As P Ga Ga As P Ga Ga As P Ga Ga As P Ga Ga As P Ga Ga As P Ga Ga As P Ga Ga As P Ga Ga As P Ga Ga As P Ga Ga As P Ga Ga As P Ga S Mo S S Mo S S Mo S S Mo S S Mo S S Mo S S Mo S S Mo S S Mo S S Mo S S Mo S S Mo S S Mo S S Mo S S Mo S S Mo S S Mo S S Mo S S Mo S S Mo S S Mo S S Mo S S Mo S S Mo S S Mo S S Mo S S Mo S S Mo S S Mo S S Mo S S Mo S S Mo S S Mo S S Mo S S Mo S S Mo S S Mo S S Mo S S Mo S S Mo S", "substrate_atoms": 96, "positions_from_the_learned_potential_A": [[1.82, 3.82, 7.52], [2.96, 5.83, 6.84], [2.92, 1.84, 6.96], [1.74, 7.78, 7.55], [4.16, 1.84, 8.98], [5.53, 3.85, 9.07], [5.53, 7.76, 9.11], [4.13, 5.85, 9.02], [1.41, 7.74, 11.03], [2.8, 1.89, 11.02], [2.79, 5.8, 11.02], [1.39, 3.88, 11.08], [4.15, 5.77, 12.96], [0.0, 7.76, 13.0], [5.53, 3.84, 13.0], [4.15, 1.92, 13.03], [1.38, 3.82, 14.92], [2.77, 5.81, 14.96], [2.77, 1.89, 14.96], [1.38, 7.81, 14.99], [4.15, 1.87, 16.88], [5.53, 3.86, 16.92], [0.0, 7.78, 16.92], [4.15, 5.86, 16.95], [1.38, 7.76, 18.84], [2.77, 1.91, 18.88], [2.77, 5.83, 18.88], [1.38, 3.91, 18.91], [4.15, 5.81, 20.81], [0.0, 7.8, 20.84], [5.53, 3.88, 20.84], [4.15, 1.96, 20.87], [1.38, 3.86, 22.77], [2.77, 5.85, 22.8], [2.77, 1.93, 22.8], [1.38, 0.0, 22.84], [4.15, 1.9, 24.72], [0.02, 3.89, 24.77], [0.01, 7.82, 24.77], [4.17, 5.88, 24.77], [1.35, 7.77, 26.76], [2.75, 1.92, 26.73], [2.76, 5.86, 26.68], [1.38, 3.94, 26.81], [4.48, 5.83, 28.26], [0.19, 15.63, 28.93], [0.14, 3.92, 28.83], [4.56, 1.96, 28.3], [1.82, 11.66, 7.52], [2.96, 13.68, 6.84], [2.92, 9.69, 6.96], [1.74, 15.62, 7.55], [4.16, 9.68, 8.98], [5.53, 11.7, 9.07], [5.53, 15.6, 9.11], [4.13, 13.69, 9.02], [1.41, 15.58, 11.03], [2.8, 9.74, 11.02], [2.79, 13.64, 11.02], [1.39, 11.72, 11.08], [4.15, 13.61, 12.96], [0.0, 15.61, 13.0], [5.53, 11.69, 13.0], [4.15, 9.76, 13.03], [1.38, 11.66, 14.92], [2.77, 13.66, 14.96], [2.77, 9.74, 14.96], [1.38, 15.65, 14.99], [4.15, 9.71, 16.88], [5.53, 11.71, 16.92], [0.0, 15.63, 16.92], [4.15, 13.7, 16.95], [1.38, 15.6, 18.84], [2.77, 9.76, 18.88], [2.77, 13.68, 18.88], [1.38, 11.75, 18.91], [4.15, 13.65, 20.81], [0.0, 15.65, 20.84], [5.53, 11.73, 20.84], [4.15, 9.8, 20.87], [1.38, 11.7, 22.77], [2.77, 13.7, 22.8], [2.77, 9.78, 22.8], [1.38, 7.85, 22.84], [4.15, 9.74, 24.73], [0.03, 11.73, 24.77], [0.01, 15.66, 24.77], [4.17, 13.73, 24.77], [1.35, 15.61, 26.76], [2.75, 9.77, 26.73], [2.76, 13.71, 26.69], [1.38, 11.78, 26.82], [4.48, 13.68, 28.27], [0.19, 7.77, 28.94], [0.13, 11.77, 28.83], [4.56, 9.79, 28.32], [1.54, 8.69, 53.64], [5.24, 8.69, 52.08], [1.54, 8.69, 50.53], [2.47, 7.12, 47.49], [0.64, 7.12, 45.93], [2.47, 7.12, 44.38], [0.63, 7.12, 41.25], [1.56, 8.68, 39.69], [0.63, 7.12, 38.14], [1.57, 8.67, 35.11], [5.26, 8.68, 33.54], [1.58, 8.69, 32.0], [1.54, 11.82, 53.64], [5.24, 11.82, 52.08], [1.54, 11.83, 50.53], [2.47, 10.25, 47.49], [0.64, 10.25, 45.93], [2.47, 10.26, 44.38], [0.63, 10.25, 41.25], [1.56, 11.82, 39.69], [0.63, 10.26, 38.14], [1.57, 11.81, 35.12], [5.27, 11.81, 33.55], [1.58, 11.81, 32.01], [4.31, 10.26, 53.64], [2.47, 10.26, 52.08], [4.31, 10.26, 50.53], [5.24, 8.68, 47.49], [3.4, 8.68, 45.93], [5.24, 8.69, 44.38], [3.4, 8.68, 41.25], [4.32, 10.25, 39.69], [3.4, 8.69, 38.14], [4.34, 10.24, 35.11], [2.5, 10.24, 33.56], [4.33, 10.24, 31.99], [1.54, 14.96, 53.64], [5.24, 14.96, 52.08], [1.54, 14.96, 50.53], [2.47, 13.39, 47.49], [0.64, 13.39, 45.93], [2.47, 13.39, 44.38], [0.63, 13.39, 41.25], [1.56, 14.96, 39.69], [0.63, 13.39, 38.14], [1.57, 14.95, 35.11], [5.26, 14.95, 33.55], [1.58, 14.94, 32.0], [4.31, 13.39, 53.64], [2.47, 13.39, 52.08], [4.31, 13.4, 50.53], [5.24, 11.82, 47.49], [3.4, 11.82, 45.93], [5.24, 11.82, 44.38], [3.4, 11.82, 41.25], [4.32, 13.39, 39.69], [3.4, 11.82, 38.14], [4.34, 13.38, 35.11], [2.5, 13.38, 33.56], [4.33, 13.38, 31.99], [1.54, 2.41, 53.64], [5.24, 2.41, 52.08], [1.54, 2.41, 50.53], [2.47, 0.84, 47.49], [0.64, 0.84, 45.93], [2.47, 0.84, 44.38], [0.63, 0.84, 41.25], [1.56, 2.41, 39.69], [0.63, 0.84, 38.14], [1.56, 2.4, 35.1], [5.26, 2.4, 33.53], [1.56, 2.39, 31.97], [4.31, 0.84, 53.64], [2.47, 0.84, 52.08], [4.31, 0.84, 50.53], [5.24, 14.96, 47.49], [3.4, 14.96, 45.93], [5.24, 14.96, 44.38], [3.4, 14.96, 41.25], [4.32, 0.84, 39.69], [3.4, 14.96, 38.14], [4.33, 0.84, 35.1], [2.49, 0.83, 33.55], [4.32, 0.83, 31.99], [1.54, 5.55, 53.64], [5.24, 5.55, 52.08], [1.54, 5.55, 50.53], [2.47, 3.98, 47.49], [0.64, 3.98, 45.93], [2.47, 3.98, 44.38], [0.63, 3.98, 41.25], [1.56, 5.55, 39.69], [0.63, 3.98, 38.14], [1.56, 5.53, 35.1], [5.25, 5.54, 33.53], [1.56, 5.54, 31.97], [4.31, 3.98, 53.64], [2.47, 3.98, 52.08], [4.31, 3.98, 50.53], [5.24, 2.41, 47.49], [3.4, 2.41, 45.93], [5.24, 2.41, 44.38], [3.4, 2.41, 41.25], [4.32, 3.98, 39.69], [3.4, 2.41, 38.14], [4.33, 3.97, 35.09], [2.48, 3.97, 33.54], [4.32, 3.97, 31.98], [4.31, 7.12, 53.64], [2.47, 7.12, 52.08], [4.31, 7.12, 50.53], [5.24, 5.55, 47.49], [3.4, 5.55, 45.93], [5.24, 5.55, 44.38], [3.4, 5.55, 41.25], [4.32, 7.12, 39.69], [3.4, 5.55, 38.14], [4.33, 7.1, 35.1], [2.49, 7.11, 33.54], [4.32, 7.11, 31.99]], "relaxed_positions_A": [[1.82, 3.82, 7.52], [2.96, 5.83, 6.84], [2.92, 1.84, 6.96], [1.74, 7.78, 7.55], [4.16, 1.84, 8.98], [5.53, 3.85, 9.07], [5.53, 7.76, 9.11], [4.13, 5.85, 9.02], [1.41, 7.74, 11.03], [2.8, 1.89, 11.02], [2.79, 5.8, 11.02], [1.39, 3.88, 11.08], [4.15, 5.77, 12.96], [0.0, 7.76, 13.0], [5.53, 3.84, 13.0], [4.15, 1.92, 13.03], [1.38, 3.82, 14.92], [2.77, 5.81, 14.96], [2.77, 1.89, 14.96], [1.38, 7.81, 14.99], [4.15, 1.87, 16.88], [5.53, 3.86, 16.92], [0.0, 7.78, 16.92], [4.15, 5.86, 16.95], [1.38, 7.76, 18.84], [2.77, 1.91, 18.88], [2.77, 5.83, 18.88], [1.38, 3.91, 18.91], [4.15, 5.81, 20.81], [0.0, 7.8, 20.84], [5.53, 3.88, 20.84], [4.15, 1.96, 20.87], [1.38, 3.86, 22.77], [2.77, 5.85, 22.8], [2.77, 1.93, 22.8], [1.38, 0.0, 22.84], [4.15, 1.9, 24.72], [0.02, 3.88, 24.77], [0.01, 7.82, 24.77], [4.17, 5.89, 24.77], [1.35, 7.78, 26.76], [2.75, 1.92, 26.73], [2.75, 5.87, 26.69], [1.39, 3.94, 26.81], [4.48, 5.83, 28.24], [0.19, 15.63, 28.93], [0.14, 3.93, 28.83], [4.58, 1.96, 28.29], [1.82, 11.66, 7.52], [2.96, 13.68, 6.84], [2.92, 9.69, 6.96], [1.74, 15.62, 7.55], [4.16, 9.68, 8.98], [5.53, 11.7, 9.07], [5.53, 15.6, 9.11], [4.13, 13.69, 9.02], [1.41, 15.58, 11.03], [2.8, 9.74, 11.02], [2.79, 13.64, 11.02], [1.39, 11.72, 11.08], [4.15, 13.61, 12.96], [0.0, 15.61, 13.0], [5.53, 11.69, 13.0], [4.15, 9.76, 13.03], [1.38, 11.66, 14.92], [2.77, 13.66, 14.96], [2.77, 9.74, 14.96], [1.38, 15.65, 14.99], [4.15, 9.71, 16.88], [5.53, 11.71, 16.92], [0.0, 15.63, 16.92], [4.15, 13.7, 16.95], [1.38, 15.6, 18.84], [2.77, 9.76, 18.88], [2.77, 13.68, 18.88], [1.38, 11.75, 18.91], [4.15, 13.65, 20.81], [0.0, 15.65, 20.84], [5.53, 11.73, 20.84], [4.15, 9.8, 20.87], [1.38, 11.7, 22.77], [2.77, 13.7, 22.8], [2.77, 9.78, 22.8], [1.38, 7.85, 22.84], [4.15, 9.74, 24.72], [0.03, 11.73, 24.78], [0.01, 15.66, 24.77], [4.17, 13.73, 24.77], [1.34, 15.61, 26.75], [2.76, 9.77, 26.74], [2.75, 13.71, 26.69], [1.39, 11.78, 26.82], [4.48, 13.68, 28.25], [0.2, 7.77, 28.93], [0.14, 11.78, 28.82], [4.58, 9.79, 28.31], [1.54, 8.68, 53.71], [5.23, 8.68, 52.15], [1.54, 8.68, 50.6], [2.47, 7.11, 47.56], [0.63, 7.11, 46.0], [2.47, 7.11, 44.44], [0.62, 7.11, 41.32], [1.55, 8.67, 39.76], [0.62, 7.11, 38.2], [1.56, 8.67, 35.12], [5.26, 8.67, 33.55], [1.58, 8.68, 32.0], [1.54, 11.81, 53.71], [5.23, 11.81, 52.15], [1.54, 11.82, 50.6], [2.47, 10.24, 47.56], [0.63, 10.24, 46.0], [2.47, 10.24, 44.44], [0.62, 10.24, 41.32], [1.55, 11.81, 39.76], [0.62, 10.24, 38.2], [1.57, 11.81, 35.12], [5.27, 11.81, 33.55], [1.58, 11.81, 32.01], [4.3, 10.25, 53.71], [2.46, 10.24, 52.15], [4.3, 10.25, 50.6], [5.23, 8.67, 47.56], [3.39, 8.67, 46.0], [5.23, 8.68, 44.44], [3.39, 8.67, 41.32], [4.32, 10.24, 39.76], [3.39, 8.68, 38.2], [4.34, 10.24, 35.11], [2.5, 10.25, 33.57], [4.33, 10.24, 31.99], [1.54, 14.95, 53.71], [5.23, 14.95, 52.15], [1.54, 14.95, 50.6], [2.47, 13.38, 47.56], [0.63, 13.38, 46.0], [2.47, 13.38, 44.44], [0.62, 13.38, 41.32], [1.55, 14.95, 39.76], [0.62, 13.38, 38.2], [1.56, 14.95, 35.12], [5.27, 14.95, 33.55], [1.58, 14.94, 32.01], [4.3, 13.38, 53.71], [2.46, 13.38, 52.15], [4.3, 13.39, 50.6], [5.23, 11.81, 47.56], [3.39, 11.81, 46.0], [5.23, 11.81, 44.44], [3.39, 11.81, 41.32], [4.32, 13.38, 39.76], [3.39, 11.81, 38.2], [4.35, 13.38, 35.11], [2.5, 13.38, 33.57], [4.33, 13.38, 31.99], [1.54, 2.4, 53.71], [5.23, 2.4, 52.15], [1.54, 2.4, 50.6], [2.47, 0.83, 47.56], [0.63, 0.83, 46.0], [2.47, 0.83, 44.44], [0.62, 0.83, 41.32], [1.55, 2.4, 39.76], [0.62, 0.83, 38.2], [1.56, 2.4, 35.11], [5.26, 2.4, 33.55], [1.57, 2.39, 31.99], [4.3, 0.83, 53.71], [2.46, 0.83, 52.15], [4.3, 0.83, 50.6], [5.23, 14.95, 47.56], [3.39, 14.95, 46.0], [5.23, 14.95, 44.44], [3.39, 14.95, 41.32], [4.32, 0.83, 39.76], [3.39, 14.95, 38.2], [4.33, 0.83, 35.11], [2.49, 0.83, 33.56], [4.32, 0.83, 32.0], [1.54, 5.54, 53.71], [5.23, 5.54, 52.15], [1.54, 5.54, 50.6], [2.47, 3.97, 47.56], [0.63, 3.97, 46.0], [2.47, 3.97, 44.44], [0.62, 3.97, 41.32], [1.55, 5.54, 39.76], [0.62, 3.97, 38.2], [1.56, 5.54, 35.11], [5.25, 5.54, 33.55], [1.56, 5.54, 31.99], [4.3, 3.97, 53.71], [2.46, 3.97, 52.15], [4.3, 3.97, 50.6], [5.23, 2.4, 47.56], [3.39, 2.4, 46.0], [5.23, 2.4, 44.44], [3.39, 2.4, 41.32], [4.32, 3.97, 39.76], [3.39, 2.4, 38.2], [4.33, 3.97, 35.1], [2.48, 3.97, 33.55], [4.31, 3.97, 32.0], [4.3, 7.11, 53.71], [2.46, 7.11, 52.15], [4.3, 7.11, 50.6], [5.23, 5.54, 47.56], [3.39, 5.54, 46.0], [5.23, 5.54, 44.44], [3.39, 5.54, 41.32], [4.32, 7.11, 39.76], [3.39, 5.54, 38.2], [4.33, 7.1, 35.11], [2.49, 7.11, 33.56], [4.32, 7.1, 32.0]], "largest_force_eV_per_A": 0.051}, "run_times": ["structure search with the learned potential PET-MAD and D3 (216 atoms): 624 s on 16 vCPUs (AMD EPYC).", "r²SCAN+rVV10 potentials and edges of a bulk crystal in our DFT code, 2 runs (3 to 4 atoms): 7 to 9 s each on 16 vCPUs (AMD EPYC, Intel Xeon).", "HSE06 band edges of a bulk crystal in our DFT code, 2 runs (3 to 4 atoms): 6 to 17 s each on 16 vCPUs (AMD EPYC).", "r²SCAN+rVV10 relaxation of a slab in our DFT code, 3 runs (96 to 216 atoms): 96 to 521 s each on 16 vCPUs (AMD EPYC, Intel Xeon).", "r²SCAN+rVV10 single point of a slab in our DFT code, 3 runs (96 to 216 atoms): 45 to 345 s each on 16 vCPUs (AMD EPYC, Intel Xeon)."]}